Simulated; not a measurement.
{"series": "The midpoint of the slip by 1/3[1 -1 0 0] on (0 0 0 1) in hcp Ru(1−x)Mo(x)", "what_changes": "the composition", "about": "These values are gathered from the members' own records, and the series may have further members that aren't given here. A pair of members is compared in the methods that have both. The methods disagree on it if two put it in opposite orders, each by more than any stated margin, and it's otherwise too close to tell if one is within that margin. Signs are counted likewise. A percentage is null where the mean size is within the margin. Agreement between methods doesn't show that they're right.", "quantities": [{"quantity": "the fault's energy, in mJ/m²", "methods_and_checks": ["r²SCAN relaxed a member in the DFT code, with plane waves and PAW, and any other functional is a single point on that structure, scaled to its own volume but for HSE06 and TASK. The energy of slip hasn't been checked against measurements."], "members": [{"member": "x = 0", "r2SCAN": 975.0, "PBEsol": 999.0, "RPBE": 872.0}, {"member": "x = 0.083", "note": "Its 3 quasirandom cells span 6.2 mJ/m².", "r2SCAN": 921.0, "PBEsol": 950.0, "RPBE": 830.0}, {"member": "x = 0.167", "note": "Its 3 quasirandom cells span 8.5 mJ/m².", "r2SCAN": 822.0, "PBEsol": 860.0, "RPBE": 750.0}, {"member": "x = 0.333", "note": "Its 3 quasirandom cells span 9.2 mJ/m².", "r2SCAN": 584.0, "PBEsol": 635.0, "RPBE": 550.0}], "agreement": {"margin": 3.0, "all methods": {"on_each_member's_sign": {"agree": 4, "disagree": 0}, "on_each_pair's_order": {"agree": 6, "disagree": 0}}, "PBEsol against r2SCAN": {"on_each_member's_sign": {"agree": 4, "disagree": 0}, "on_each_pair's_order": {"agree": 6, "disagree": 0}, "mean_difference": 35.5, "mean_absolute_difference_as_percent_of_the_mean_size": 4.3, "mean_absolute_difference_in_changes_between_members_as_percent_of_their_mean_size": 7.1}, "RPBE against r2SCAN": {"on_each_member's_sign": {"agree": 4, "disagree": 0}, "on_each_pair's_order": {"agree": 6, "disagree": 0}, "mean_difference": -75.0, "mean_absolute_difference_as_percent_of_the_mean_size": 9.1, "mean_absolute_difference_in_changes_between_members_as_percent_of_their_mean_size": 17.8}}}]}